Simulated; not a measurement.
{"formula": "Sc2Zn15In2", "space_group": "R-3m", "property": "plasma frequency and Fermi velocity", "method": {"name": "r²SCAN", "program": "The DFT code and BoltzTraP2 26.3.1", "known_error": "In our tests on 28 metals, its plasma frequencies missed the measured ones by 13% in the median and were mostly too high, most of all in the magnets Fe and FeSn, at 1.7 and 2.6 times the measured."}, "notes": ["BoltzTraP2 interpolated the bands from 552 irreducible k-points. The sums over the Fermi surface are at 300 K, without spin–orbit coupling. The plasma frequency is Drude's, unscreened. All electrons are taken to have one mean free path λ, which isn't calculated. Correlations that make electrons heavier are left out."], "structure": {"cell": {"a": 9.009, "c": 12.895}, "sites": [["Sc", "6c", 0, 0, 0.3455], ["Zn", "9d", 0.5, 0, 0.5], ["Zn", "18f", 0.3202, 0, 0], ["Zn", "18h", 0.1574, 0.8426, 0.4915], ["In", "6c", 0, 0, 0.1075]], "relaxed_in": "r²SCAN", "starting_structure": "a guess, made by putting other elements into a known structure and scaling its cell"}, "values": {"plasma_frequency_eV": 4.22, "rms_fermi_velocity_1e5_m_per_s": 6.91, "resistivity_times_mean_free_path_1e-16_ohm_m2": 20.4, "lowest_plasma_frequency_eV": 3.87, "highest_plasma_frequency_eV": 4.84, "resistivity_times_mean_free_path_along_best_axis_1e-16_ohm_m2": 16.7, "resistivity_times_mean_free_path_along_worst_axis_1e-16_ohm_m2": 23.0}, "ground_state": {"method": "r²SCAN", "program": "dft", "energy_above_hull_meV_per_atom": 38, "magnetic_order": "none"}, "notes_on_the_results": {"notes": ["The plasma frequency is 3.87 eV in the ab plane and 4.84 along c, with a root mean square of 4.22. On their own k-mesh, these sums have 0.23 states per eV and atom at the Fermi level.", "The resistivity times λ is 23.0 × 10⁻¹⁶ Ω m² in the ab plane and 16.7 along c, with a harmonic mean of 20.4."]}, "run_times": {"this_property": ["r²SCAN single point with band energies, 7 runs (19 atoms, 175 k-points): from 6 s (bands at 35 k-points) to 2.0 min (bands at 320 k-points) on 16 vCPUs, summing to 7.3 min.", "BoltzTraP2, band interpolation and Boltzmann transport, 4 runs (19 atoms): from 3 s (4 bands, 35 irreducible k-points) to 6 s (6 bands, 552 irreducible k-points) on 4 vCPUs (AMD EPYC), summing to 17 s.", "Together these used 2.0 vCPU-hours."]}}